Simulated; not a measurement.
{"material": "P-4m2 InGaSb₂(100) [zincblende (110)] on F-43m GaSb(110)", "family": "junctions of semiconductors and insulators", "design": {"substrate": "GaSb", "film": "InGaSb2", "fit": 1}, "method": "One abrupt interface between two stoichiometric slabs in vacuum, at 0 K, with the film strained to the substrate. Indices are on the axes of each space group's standard setting. Each crystal was relaxed beforehand in r²SCAN+rVV10 in VASP. The learned potential PET-MAD ranked its faces and endings, and with D3 chose the arrangement, and but for magnetic metals and some other magnets set the film's thinning and inner displacements and each slab's far face, which DFT holds as they are. r²SCAN+rVV10 in our DFT code (PAW, 480 eV, dipole correction) relaxed up to 6 Å on each side of the interface, and the same atoms of each slab alone, for up to three pairs of endings. The values are those of the pair with the highest work of separation less the cost of its two cuts, which is the potential's less what the bare slabs gain in DFT. Band edges are those of the unstrained bulk crystals in HSE06, plus any spin–orbit shift from r²SCAN in VASP, lined up by the atoms' potentials in each slab's middle, and followed to the interface along any field there.", "check_against_measurements": {"summary": "The valence offsets were compared with published measurements on 103 pairs, whatever face was measured, and the conduction offsets on 40, many of them derived from measured gaps. They were 0.91 and 0.93 eV off (root mean square). Half of the valence offsets were within 0.38 eV, but 19 missed by over 1 eV, and the worst by 3.9 eV. Sorted afterwards, those with a face that is said to be made neutral by a partly filled plane, or with a warning of a field, did no better than predicting no change, and those with a gap of over 6 eV were about 1.2 eV off. The work and the dipole are unchecked. About a fifth of the library was added after this comparison: most of its magnets, ordered alloys and semimetals, every crystal of over 24 atoms, and those with Pr, Nd or a noble gas.", "properties": {"valence offset": {"bar": "missed, with a mean error in a change of 0.92 eV, against a bar of 0.35 and 1.76 for predicting no change", "least_change_taken_as_resolved": "0.95 eV"}, "conduction offset": {"bar": "missed, with a mean error in a change of 0.70 eV, against a bar of 0.35 and 1.42 for predicting no change", "least_change_taken_as_resolved": "0.95 eV"}}}, "known_limit": "Our DFT code often warns that a k-mesh, which is shifted off Γ, lacks the crystal's symmetry. For 107 bulk crystals with that warning, the HSE06 gaps were within 0.1 eV of VASP's. Its effect on the slabs is untested.", "warnings": ["Under this face, InGaSb₂'s ordered cell has planes with unlike shares of In and Ga, where a random alloy's are alike. So its bare levels and the values belong to this ordering and ending, and needn't be the alloy's.", "InGaSb₂ is a small ordered cell, which stands for a crystal whose mixed atoms are usually disordered. Its gap and band edges may differ from a random one's by a few tenths of an eV.", "Nothing tests how far the two crystals would react in time, or whether this interface could be grown. Other faces, endings or oxygen contents can give very different values."], "caution": "Some of these results are doubtful; see the notes after them.", "substrate": {"formula": "GaSb", "space_group": "F-43m", "lattice_lengths_A": [6.11, 6.11, 6.11], "face": "(110)", "cells_in_the_ending": 1, "outer_planes_before_relaxing": "GaSb, GaSb at 2.2 Å", "on_the_relaxed_bare_face": "each element's outermost atom lies at a depth of 0.0 Å for Sb and 0.8 Å for Ga", "hse06_gap_eV": 0.61, "r2scan_rvv10_gap_without_spin_orbit_coupling_eV": 0.49, "spin_orbit_coupling_included": true, "bare_ionisation_energy_eV": 4.57, "bare_electron_affinity_eV": 3.95}, "film": {"formula": "InGaSb2", "space_group": "P-4m2", "lattice_lengths_A": [4.445, 4.445, 6.388], "face": "(100)", "cells_in_the_ending": 1, "outer_planes_before_relaxing": "GaSb, InSb at 2.2 Å", "on_the_relaxed_bare_face": "each element's outermost atom lies at a depth of 0.0 Å for Sb, 0.9 Å for Ga and 2.5 Å for In", "note": "The lattice lengths are the unstrained crystal's, and the bare levels the strained film's.", "hse06_gap_eV": 0.11, "r2scan_rvv10_gap_without_spin_orbit_coupling_eV": 0.06, "spin_orbit_coupling_included": true, "bare_ionisation_energy_eV": 4.49, "bare_electron_affinity_eV": 4.38}, "fit": "1 cell of InGaSb₂(100) on 1 of GaSb(110), with [010] along [1-10], in 26.4 Å² and 42 atoms; the film is strained by −2.8% and −4.4% in the plane and +2.9% along its normal", "values": {"valence_offset_eV": 0.1, "conduction_offset_eV": -0.4, "work_of_separation_J_per_m2": 1.31, "shortest_distance_across_A": 2.63, "interface_dipole_eV": 0.02, "alignment": "between types I and II, as the two valence edges are nearly level"}, "standard_errors": {"work_of_separation_J_per_m2": 0.01, "interface_dipole_eV": 0.08, "shortest_distance_across_A": 0.01}, "definitions": {"valence_offset_eV": "The film's valence edge less the substrate's.", "conduction_offset_eV": "The film's conduction edge less the substrate's.", "work_of_separation_J_per_m2": "The energy to part the interface into two relaxed slabs, with the film still strained.", "shortest_distance_across_A": "The shortest distance between an atom of the substrate and one of the film.", "interface_dipole_eV": "How far joining raises the film's levels against the substrate's, from where a common vacuum level puts them.", "standard_errors": "Rough allowances for tied endings, a field in a slab, charge in r²SCAN's bands or a semimetal's gap on the k-mesh. They aren't statistical, and leave out the method's own error."}, "search": ["the learned potential PET-MAD, with D3's dispersion, relaxed 32 placings of 2 pairs of endings, and has a work of separation of 1.31 J/m² for this one", "GaSb ends, before relaxing and in one cell of its face, in GaSb, GaSb at 2.2 Å", "InGaSb₂ ends, before relaxing and in one cell of its face, in GaSb, InSb at 2.2 Å", "InGaSb₂'s indices are on its ordered cell's axes, and its (100) is the (110) face of its parent zincblende"], "other_endings": ["in the same DFT with InGaSb₂ ending in InSb, GaSb at 2.2 Å, which ranks 0.03 J/m² behind: valence offset +0.10 eV, conduction offset −0.40 eV, dipole −0.14 eV and work of separation 1.28 J/m², with a bare ionisation energy of 4.32 eV for InGaSb₂ and Sb–Ga nearest across (its joined cell's furthest atom, of Sb, moved 0.08 Å)", "another pair of endings ties with the first, in this ranking or in the potential's alone, so its values could have come first"], "bonding": "shortest distance across 2.63 Å (Sb–Ga, the film's atom first); contacts within 1.17 times their covalent radii and 0.7 Å of both atoms' shortest: Sb–Ga 3.8 per nm² at 2.63 Å, Ga–Sb 3.8 per nm² at 2.65 Å", "structure": {"cell_A": [[4.32, 0.0, 0.0], [0.0, 6.11, 0.0], [0.0, 0.0, 60.48]], "symbols": "Ga Sb Ga Sb Ga Sb Ga Sb Ga Sb Ga Sb Ga Sb Ga Sb Ga Sb Ga Sb Ga Sb In Sb Ga Sb In Sb Ga Sb In Sb Ga Sb In Sb Ga Sb In Sb Ga Sb", "substrate_atoms": 22, "positions_from_the_learned_potential_A": [[4.31, 0.46, 8.61], [2.15, 1.74, 7.83], [2.16, 3.03, 10.16], [0.0, 4.57, 10.29], [0.0, 0.01, 12.43], [2.16, 1.55, 12.4], [2.16, 3.05, 14.58], [0.0, 4.58, 14.58], [0.0, 0.0, 16.74], [2.16, 1.53, 16.74], [2.16, 3.05, 18.9], [0.0, 4.58, 18.9], [0.0, 0.0, 21.06], [2.16, 1.53, 21.06], [2.16, 3.05, 23.22], [0.0, 4.58, 23.22], [0.0, 0.0, 25.37], [2.16, 1.53, 25.39], [2.16, 3.05, 27.55], [4.32, 4.58, 27.52], [0.0, 0.0, 29.66], [2.16, 1.52, 29.72], [4.31, 0.48, 51.92], [2.15, 2.01, 52.65], [2.17, 3.03, 50.18], [0.01, 4.52, 50.1], [0.0, 0.03, 47.83], [2.17, 1.73, 47.83], [2.17, 3.09, 45.54], [0.01, 4.56, 45.54], [0.0, 0.03, 43.26], [2.17, 1.73, 43.26], [2.17, 3.09, 40.97], [0.01, 4.56, 40.97], [0.0, 0.03, 38.68], [2.17, 1.73, 38.68], [2.16, 3.1, 36.42], [0.0, 4.57, 36.39], [0.0, 0.02, 34.08], [2.16, 1.73, 34.15], [2.16, 3.07, 31.88], [0.0, 4.56, 31.78]], "relaxed_positions_A": [[4.31, 0.46, 8.61], [2.15, 1.74, 7.83], [2.16, 3.03, 10.16], [0.0, 4.57, 10.29], [0.0, 0.01, 12.43], [2.16, 1.55, 12.4], [2.16, 3.05, 14.58], [0.0, 4.58, 14.58], [0.0, 0.0, 16.74], [2.16, 1.53, 16.74], [2.16, 3.05, 18.9], [0.0, 4.58, 18.9], [0.0, 0.0, 21.06], [2.16, 1.53, 21.06], [2.16, 3.05, 23.22], [0.0, 4.58, 23.22], [0.0, 0.0, 25.37], [2.16, 1.53, 25.39], [2.16, 3.05, 27.55], [4.32, 4.58, 27.52], [0.0, 0.0, 29.66], [2.16, 1.52, 29.72], [4.31, 0.48, 51.92], [2.15, 2.01, 52.65], [2.17, 3.03, 50.18], [0.01, 4.52, 50.1], [0.0, 0.03, 47.83], [2.17, 1.73, 47.83], [2.17, 3.09, 45.54], [0.01, 4.56, 45.54], [0.0, 0.03, 43.26], [2.17, 1.73, 43.26], [2.17, 3.09, 40.97], [0.01, 4.56, 40.97], [0.0, 0.03, 38.68], [2.17, 1.73, 38.68], [2.16, 3.1, 36.42], [0.0, 4.57, 36.39], [0.0, 0.02, 34.08], [2.16, 1.73, 34.15], [2.16, 3.07, 31.88], [0.0, 4.56, 31.78]], "largest_force_eV_per_A": 0.033}, "notes_on_the_results": {"warnings": ["r²SCAN inverts InGaSb₂'s bands, at least with spin–orbit coupling, so its shifts are those of its p and s levels at Γ, which were told apart once beforehand. Its edges are less sure for that."]}, "run_times": ["structure search with the learned potential PET-MAD and D3 (42 atoms): 115 s on 16 vCPUs (AMD EPYC).", "r²SCAN+rVV10 potentials and edges of a bulk crystal in our DFT code, 2 runs (2 to 4 atoms): 4 s each on 16 vCPUs (AMD EPYC).", "HSE06 band edges of a bulk crystal in our DFT code, 2 runs (2 to 4 atoms): 6 to 8 s each on 16 vCPUs (AMD EPYC).", "r²SCAN+rVV10 relaxation of a slab in our DFT code, 5 runs (20 to 42 atoms): 30 to 62 s each on 16 vCPUs (AMD EPYC, Intel Xeon).", "r²SCAN+rVV10 single point of a slab in our DFT code, 5 runs (20 to 42 atoms): 20 to 64 s each on 16 vCPUs (AMD EPYC, Intel Xeon)."]}